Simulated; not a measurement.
{"reaction": "In(CH3)2F + Al(CH3)3 → In(CH3)3 + Al(CH3)2F", "what": "Exchange of ligands in the gas: F on In changes places with CH3 on the Al of Al(CH3)3.", "about": "One reaction of two uncharged molecules in the gas. The first is a precursor for atomic layer or chemical vapour deposition, a fragment of one or the product of its earlier exchanges, and the other a co-reactant, etchant, by-product or radical that it may meet. Such reactions run where doses overlap, and are only analogues of those on a surface. The reaction was listed by rule, so the same pair may react faster in another way, and its molecules may never have been made. Each is taken as a monomer, though some, such as BH3 and many of Al's, dimerise. Formulas show which atoms are joined, and no multiple bonds.", "method": {"program": "PySCF 2.15.1, in Gaussian basis sets with density fitting. Elements beyond Kr have scalar-relativistic core potentials, and lighter ones no relativity.", "search": "The learned potential OrbMol-v2 searched each molecule's shapes, conformers and spins. It sought the path from random guesses with the bonds half made, and by drawing the free molecules together, and followed each saddle down on both sides. Isomers of one complex are taken to interconvert freely.", "structures": "The lowest few forms of each molecule and the lowest path's saddles were relaxed in ωB97X-D3(BJ), in def2-TZVP with def2-SVP on C and H. So were that path's intermediates, and the reactants' complex and the deepest one where the potential binds them by over 34 kJ/mol, in one whole spin. That functional also gave the harmonic vibrations (by finite differences), the dipoles, the Mayer bond orders and the Hirshfeld charges, whose free atoms are spherical, spin-restricted Hartree–Fock ones.", "energies": "Single points on those structures in def2-TZVPD, with no counterpoise correction. ωB97M-V is the main method, and each molecule has the spin that is lowest in it. Open shells are unrestricted, and so is a singlet saddle, pair's complex or molecule with a partly filled d shell, where ωB97X-D3(BJ) finds that lower. Those states were tested for stability only in that functional, from which the others start. The d⁰ molecules of Cr, Ru and Os were tested too, unless a doubt says otherwise, but are taken as open shells only where all four functionals prefer that by 8 kJ/mol or more, since exact exchange favours it. Other singlet molecules are restricted and untested. r²SCAN has no exact exchange, and usually puts barriers too low. Spin–orbit coupling is left out, but for the levels of free O, OH and halogen atoms, which are from separate first-order PBE0 runs in our DFT code.", "CCSD(T)": "On restricted Hartree–Fock orbitals with a frozen core, in def2-TZVPP, plus MP2's change on going to def2-QZVPP. It isn't extrapolated to a complete basis. Transition metals' outer s and p shells, and the d shells of Ga to Br and In to I, are correlated in these valence bases with no counterpoise correction, which overbinds their saddles and complexes (by up to 26 kJ/mol, or 39%, in a few tests in MP2).", "thermal_terms": "Ideal gases at 1 bar, of rigid rotors with unscaled harmonic vibrations, each in one conformer. The entropy of modes under about 100 cm⁻¹ is damped by Grimme's formula. All the methods share these terms.", "rates": "Transition-state theory from the free reactants over each saddle, with Eckart's tunnelling. That is in series with their meeting, as hard spheres 5 Å across, and with the products' parting, by detailed balance with such a meeting (or for a single product, with its falling apart at kT/h). They're forward rates, in the limit of high pressure, with any complex in a steady state. An error of 10 kJ/mol changes one eightfold at 300 °C. The shared entropies' error can be tenfold too, and isn't in the spread."}, "known_errors": ["Against measurements on small molecules, ωB97M-V missed three of our five marks. Its reaction enthalpies are off by 7 kJ/mol on average (8%) in 27 cases with no transition metal, which passed, and by 20 (24%) in 14 with one, which missed. Its 16 rates of abstraction are off threefold on average, which passed. Its 12 other rates are off twentyfold, and their changes between like cases by 106%, which missed. The worst are its only two of transition metals: Ti(NMe2)4 with NH3 is ten million times too slow, for no known reason, and Fe(CO)4 with H2, which changes spin, 20,000 times too fast. Its 20 activation energies are off by 7 kJ/mol (42%), which missed. In that order CCSD(T), which lacks that Ti case, is off by 6%, 16%, elevenfold, eightfold and 21%. Four more cases have no calculated rate. Nearly all the rates are of silanes and germanes, and none is of Mo, W, Ru, Rh or Ir, nor of an exchange between centres, a silylation, an addition to an oxo or a transfer of O.", "In 47 random cases with a rate, most of them small, a separate search from other random starts gave one over ten times higher in 1 (2%), by 300,000 times, and over ten times lower in 2.", "DFT refines only the potential's lowest saddle for a stage, unless that fails. "], "molecules": {"In(CH3)2F": {"spin": "singlet", "reacting_bonds": ["In–F 1.98 Å, order 0.78"], "charges_e": ["In +0.68"], "dipole_D": 3.74, "symmetry_number": 2}, "Al(CH3)3": {"spin": "singlet", "reacting_bonds": ["Al–C 1.96 Å, order 1.05"], "dipole_D": 0.01, "symmetry_number": 6}, "In(CH3)3": {"spin": "singlet", "reacting_bonds": ["In–C 2.15 Å, order 1.03"], "charges_e": ["In +0.60"], "dipole_D": 0.01, "symmetry_number": 6}, "Al(CH3)2F": {"spin": "singlet", "reacting_bonds": ["Al–F 1.67 Å, order 1.06"], "charges_e": ["Al +0.65"], "dipole_D": 1.97, "symmetry_number": 2}}, "reaction_enthalpy_at_298_K_kJ_mol": {"ωB97M-V": -82.0, "PW6B95-D3(BJ)": -79.6, "PBE0-D3(BJ)": -78.6, "r²SCAN-D4": -76.0, "CCSD(T)": -88.9, "range": "12.9 kJ/mol, 16% of their mean size", "signs": "agree"}, "of_which_zero_point_kJ_mol": 0.2, "reaction_entropy_at_298_K_J_mol_K": 13.3, "ωB97M-V_reaction_free_energy_at_1_bar_kJ_mol": {"100 °C": -86.9, "200 °C": -88.1, "300 °C": -89.4, "400 °C": -90.5}, "paths": [{"whole_spin": "singlet", "tries": 64, "path": "The lowest found. A lower one may exist.", "stages": [{"no_barrier": "On the potential the free reactants can fall together into the products' complex with no barrier. ωB97X-D3(BJ) single points at 24 places on that approach, from +3 to -189 kJ/mol over those molecules in their lowest spins, show none over 4 kJ/mol, though one between two of them wouldn't show, and that functional and basis tend to bind more than ωB97M-V does."}], "lowest_complexes_found": [{"what": "the products' complex", "enthalpy_over_the_free_reactants_at_298_K_kJ_mol": {"ωB97M-V": -162.8, "PW6B95-D3(BJ)": -160.1, "PBE0-D3(BJ)": -159.5, "r²SCAN-D4": -166.5, "range": "7.0 kJ/mol, 4% of their mean size", "signs": "agree"}, "entropy_at_298_K_J_mol_K": -181.4, "parting": ["In–F 2.21 Å, order 0.23", "Al–C 2.15 Å, order 0.63"], "forming": ["In–C 2.36 Å, order 0.49", "Al–F 1.78 Å, order 0.70"], "charge_on_the_first_reactants_atoms_e": 0.06}, {"what": "the reactants' complex", "enthalpy_over_the_free_reactants_at_298_K_kJ_mol": {"ωB97M-V": -38.3, "PW6B95-D3(BJ)": -37.0, "PBE0-D3(BJ)": -41.4, "r²SCAN-D4": -44.5, "range": "7.5 kJ/mol, 19% of their mean size", "signs": "agree"}, "entropy_at_298_K_J_mol_K": -184.7, "parting": ["In–F 1.98 Å, order 0.78", "Al–C 2.17 Å, order 0.59"], "forming": ["In–C 2.31 Å, order 0.52", "Al–F 3.70 Å, order 0.00"], "other_bonds_between_the_two": ["In–Al 2.68 Å, order 0.18", "C–Al 2.16 Å, order 0.60"], "charge_on_the_first_reactants_atoms_e": 0.02}]}], "rates": {"no_saddle": "The methods enter only by the reaction's free energy, so their agreement says nothing of the rate's error.", "°C": [100, 200, 300, 400], "log10_rate_constant_cm3_per_molecule_and_s": {"hard spheres": [-9.5, -9.5, -9.4, -9.4]}, "ωB97M-V_log10_chance_per_collision": [0.0, 0.0, 0.0, 0.0], "ωB97M-V_limited_at_300_°C_by": "the reactants' meeting, so this is only a ceiling, and the need to line up can make the real rate far lower"}, "run_times": ["search over shapes, conformers and spins, with the learned potential OrbMol-v2, 4 runs (10 to 13 atoms): 15 to 26 s each on 4 vCPUs (AMD EPYC, Intel Xeon).", "ωB97X-D3(BJ) relaxations and vibrations, and single points in four functionals, in PySCF, 4 runs (10 to 13 atoms): 127 to 356 s each on 4 vCPUs (AMD EPYC, Intel Xeon).", "search for a reaction's path, with the learned potential OrbMol-v2 (23 atoms): 759 s on 16 vCPUs (AMD EPYC).", "ωB97X-D3(BJ) single points along a path, in PySCF (23 atoms): 391 s on 8 vCPUs (Intel Xeon).", "ωB97X-D3(BJ) relaxation of a complex, its vibrations, and single points in four functionals, in PySCF, 2 runs (23 atoms): 1,274 to 2,694 s each on 8 vCPUs (AMD EPYC).", "CCSD(T) in a triple-zeta basis, and MP2 in that and a quadruple-zeta one, in PySCF, 4 runs (10 to 13 atoms): 176 to 517 s each on 8 vCPUs (AMD EPYC)."]}